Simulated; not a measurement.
{"formula": "GeSb4S7", "space_group": "P2_1/m", "property": "phonon spectrum", "method": {"name": "harmonic phonons by finite displacements in r²SCAN+rVV10", "program": "The DFT code for the forces and phonopy 4.13 for the interpolation, with our own scripts for the force constants and sums", "known_error": "In our tests of r²SCAN on insulators without moments, the highest optical frequency at Γ, without any longitudinal shift, was typically 1.3% from the measured one (91 crystals) and the entropy at 298 K 1.2% (62), with nine in ten within about 6 and 4%, but one soft polar mode was 30% too low."}, "notes": ["The force constants are from frozen waves at 8 distinct wavevectors, on a superlattice that is at least 7 Å across.", "The LO–TO splitting is from Born charges and ε∞ found by perturbation theory with r²SCAN.", "The optical frequencies at Γ are without the shift of the longitudinal modes.", "The sums over the modes are given whether or not the crystal survives to each temperature, and leave out anharmonicity and thermal expansion.", "An instability between the calculated wavevectors could be missed, as could a weak one to a uniform strain.", "The Debye temperature is that of a Debye spectrum with the same mean frequency, and can lie far from the usual one, which rests on the sound waves.", "The dispersion's lines are in the reciprocal axes of the conventional cell, and run from Γ up to the wave that doubles the primitive cell. A point with * is interpolated, which is least sure for the lowest branches, and can make a real mode imaginary. At ζ = 0 the longitudinal modes have their shift for that direction. On a superlattice under 10 Å across, a low mode with * can be off by half or more, as one was in our test of HfVGe. Here the interpolation may well make the lowest modes too soft.", "Wavevectors q are in the reciprocal axes of the conventional cell.", "The values leave out spin–orbit coupling.", "The remaining notes are on the crystal's structure and ground state.", "The gap in r²SCAN+rVV10 is typically 20 to 30% too narrow, by our tests."], "caution": "Some of these results are doubtful; see the notes after them.", "structure": {"cell": {"a": 11.343, "b": 3.814, "c": 13.97, "beta": 104.97}, "sites": [["Ge", "2e", 0.1377, 0.25, 0.2924], ["Sb", "2e", 0.4245, 0.25, 0.8759], ["Sb", "2e", 0.555, 0.25, 0.613], ["Sb", "2e", 0.8378, 0.25, 0.0272], ["Sb", "2e", 0.8479, 0.25, 0.4515], ["S", "2e", 0.0099, 0.25, 0.6088], ["S", "2e", 0.026, 0.25, 0.8923], ["S", "2e", 0.261, 0.25, 0.4617], ["S", "2e", 0.3926, 0.25, 0.0434], ["S", "2e", 0.5409, 0.25, 0.3172], ["S", "2e", 0.7386, 0.25, 0.7524], ["S", "2e", 0.7467, 0.25, 0.1744]], "relaxed_in": "r²SCAN+rVV10", "starting_structure": "a guess, made by putting other elements into another crystal's structure, and relaxing or resizing it with learned potentials"}, "values": {"has_imaginary_modes": null, "highest_frequency_cm-1": 350, "optical_frequencies_at_gamma_cm-1": [24, 31, 41, 41, 47, 48, 49, 50, 51, 51, 54, 56, 60, 61, 66, 67, 72, 75, 82, 83, 97, 101, 105, 110, 111, 120, 120, 124, 126, 133, 134, 137, 154, 178, 187, 188, 189, 193, 198, 201, 204, 206, 209, 212, 212, 226, 232, 237, 237, 240, 241, 248, 252, 253, 258, 268, 276, 284, 296, 304, 305, 307, 318, 318, 321, 329, 334, 344, 347], "highest_longitudinal_frequency_at_gamma_cm-1": 350, "frequencies_at_zone_boundary_cm-1": {"q = (0, 1/2, 1/2)": [6, 6, 32, 32, 62, 62, 70, 70, 76, 76, 78, 78, 84, 84, 86, 86, 86, 86, 98, 98, 105, 105, 107, 107, 116, 116, 119, 119, 127, 127, 135, 135, 139, 139, 154, 154, 164, 164, 200, 200, 202, 202, 205, 205, 218, 218, 220, 220, 226, 226, 230, 230, 234, 234, 253, 253, 259, 259, 268, 268, 272, 272, 277, 277, 300, 300, 311, 311, 319, 319, 325, 325], "q = (0, 1/2, 0)": [7, 7, 32, 32, 62, 62, 70, 70, 76, 76, 78, 78, 83, 83, 86, 86, 86, 86, 98, 98, 105, 105, 107, 107, 116, 116, 119, 119, 127, 127, 136, 136, 139, 139, 155, 155, 163, 163, 200, 200, 202, 202, 205, 205, 217, 217, 221, 221, 226, 226, 230, 230, 234, 234, 253, 253, 261, 261, 265, 265, 273, 273, 278, 278, 300, 300, 311, 311, 319, 319, 325, 325], "q = (1/2, 1/2, 1/2)": [12, 12, 35, 35, 68, 68, 70, 70, 76, 76, 78, 78, 83, 83, 86, 86, 89, 89, 99, 99, 106, 106, 108, 108, 115, 115, 118, 118, 128, 128, 136, 136, 144, 144, 154, 154, 161, 161, 198, 198, 203, 203, 205, 205, 218, 218, 222, 222, 226, 226, 230, 230, 235, 235, 251, 251, 262, 262, 264, 264, 269, 269, 281, 281, 300, 300, 311, 311, 319, 319, 324, 324], "q = (1/2, 1/2, 0)": [13, 13, 35, 35, 68, 68, 71, 71, 75, 75, 78, 78, 83, 83, 86, 86, 89, 89, 99, 99, 106, 106, 108, 108, 115, 115, 117, 117, 128, 128, 136, 136, 144, 144, 154, 154, 161, 161, 198, 198, 203, 203, 205, 205, 218, 218, 221, 221, 226, 226, 230, 230, 235, 235, 251, 251, 261, 261, 266, 266, 268, 268, 280, 280, 300, 300, 311, 311, 319, 319, 324, 324], "q = (0, 0, 1/2)": [16, 17, 20, 21, 29, 31, 41, 46, 47, 47, 50, 51, 52, 53, 56, 61, 65, 66, 67, 71, 72, 84, 85, 97, 100, 104, 111, 112, 119, 121, 124, 126, 133, 135, 137, 154, 178, 187, 188, 189, 193, 197, 204, 206, 207, 209, 212, 215, 229, 232, 237, 237, 240, 241, 250, 253, 256, 257, 270, 278, 286, 297, 300, 305, 311, 315, 321, 321, 329, 344, 345, 348], "q = (1/2, 0, 0)": [24, 27, 28, 30, 32, 35, 40, 41, 43, 47, 49, 54, 55, 55, 55, 59, 64, 66, 66, 67, 74, 80, 92, 98, 107, 113, 116, 117, 119, 123, 126, 132, 135, 141, 143, 158, 177, 187, 188, 190, 192, 198, 202, 207, 210, 211, 222, 222, 233, 235, 236, 237, 237, 240, 249, 255, 256, 257, 273, 283, 292, 296, 305, 307, 308, 313, 319, 327, 331, 340, 341, 347], "q = (1/2, 0, 1/2)": [27, 27, 27, 29, 29, 39, 40, 40, 41, 48, 49, 53, 54, 55, 57, 59, 65, 66, 67, 68, 68, 83, 90, 99, 105, 113, 116, 119, 122, 122, 124, 132, 135, 141, 143, 158, 177, 187, 188, 190, 192, 198, 202, 207, 210, 211, 218, 222, 233, 236, 236, 237, 237, 240, 248, 253, 256, 259, 272, 284, 289, 295, 304, 307, 309, 318, 321, 325, 328, 339, 341, 348]}, "dispersion_cm-1": {"(ζ, 0, 0)": {"ζ = 0": [0, 0, 0, 24, 31, 41, 42, 47, 48, 49, 50, 51, 54, 54, 56, 61, 61, 66, 67, 75, 77, 83, 86, 97, 104, 110, 111, 116, 120, 120, 126, 133, 134, 134, 143, 154, 178, 187, 188, 189, 193, 198, 203, 205, 206, 209, 212, 223, 232, 235, 237, 237, 240, 241, 252, 252, 258, 259, 274, 284, 285, 296, 304, 307, 312, 318, 318, 321, 329, 340, 344, 350], "ζ = 1/4*": [14, 17, 22, 26, 32, 37, 41, 42, 45, 48, 49, 53, 54, 56, 58, 60, 63, 66, 67, 71, 76, 79, 94, 100, 106, 108, 112, 118, 119, 122, 126, 131, 135, 138, 144, 156, 177, 187, 188, 189, 193, 198, 203, 207, 209, 211, 212, 224, 232, 235, 236, 238, 239, 241, 251, 253, 257, 258, 273, 283, 289, 296, 303, 307, 311, 315, 319, 324, 330, 340, 342, 349], "ζ = 1/2": [24, 27, 28, 30, 32, 35, 40, 41, 43, 47, 49, 54, 55, 55, 55, 59, 64, 66, 66, 67, 74, 80, 92, 98, 107, 113, 116, 117, 119, 123, 126, 132, 135, 141, 143, 158, 177, 187, 188, 190, 192, 198, 202, 207, 210, 211, 222, 222, 233, 235, 236, 237, 237, 240, 249, 255, 256, 257, 273, 283, 292, 296, 305, 307, 308, 313, 319, 327, 331, 340, 341, 347]}, "(0, ζ, 0)": {"ζ = 0": [0, 0, 0, 24, 31, 41, 41, 47, 49, 50, 50, 51, 54, 55, 56, 60, 61, 66, 67, 72, 75, 82, 83, 97, 101, 105, 110, 118, 120, 124, 126, 133, 134, 137, 154, 178, 185, 187, 188, 193, 198, 201, 201, 203, 207, 212, 212, 217, 226, 234, 237, 240, 241, 248, 252, 253, 258, 268, 276, 284, 288, 296, 304, 305, 307, 318, 318, 321, 329, 334, 344, 347], "ζ = 1/4*": [30, 34, 38, 43, 46, 48, 52, 53, 56, 64, 67, 69, 79, 82, 84, 89, 92, 93, 94, 98, 100, 101, 103, 108, 108, 115, 118, 119, 121, 122, 122, 131, 132, 144, 171, 172, 179, 179, 191, 202, 206, 209, 212, 215, 217, 220, 223, 225, 225, 231, 232, 233, 233, 238, 248, 251, 257, 263, 271, 274, 281, 282, 287, 287, 298, 307, 310, 313, 318, 324, 328, 331], "ζ = 1/2": [7, 7, 32, 32, 62, 62, 70, 70, 76, 76, 78, 78, 83, 83, 86, 86, 86, 86, 98, 98, 105, 105, 107, 107, 116, 116, 119, 119, 127, 127, 136, 136, 139, 139, 155, 155, 163, 163, 200, 200, 202, 202, 205, 205, 217, 217, 221, 221, 226, 226, 230, 230, 234, 234, 253, 253, 261, 261, 265, 265, 273, 273, 278, 278, 300, 300, 311, 311, 319, 319, 325, 325]}, "(0, 0, ζ)": {"ζ = 0": [0, 0, 0, 24, 32, 41, 41, 47, 48, 49, 50, 51, 51, 54, 56, 60, 61, 66, 67, 73, 75, 83, 83, 97, 102, 105, 110, 111, 120, 120, 124, 126, 133, 134, 137, 154, 178, 187, 188, 189, 193, 198, 203, 206, 207, 209, 212, 214, 229, 232, 237, 237, 240, 241, 250, 252, 256, 258, 269, 280, 284, 296, 304, 305, 307, 318, 318, 321, 330, 344, 345, 348], "ζ = 1/4*": [9, 11, 16, 22, 28, 39, 41, 47, 48, 49, 50, 51, 52, 52, 56, 61, 63, 66, 67, 72, 74, 83, 84, 97, 101, 105, 111, 111, 119, 121, 124, 126, 133, 135, 137, 154, 178, 187, 189, 189, 193, 197, 203, 206, 207, 209, 212, 215, 229, 232, 237, 237, 240, 241, 250, 253, 256, 258, 269, 279, 285, 296, 302, 305, 309, 316, 320, 321, 329, 344, 345, 348], "ζ = 1/2": [16, 17, 20, 21, 29, 31, 41, 46, 47, 47, 50, 51, 52, 53, 56, 61, 65, 66, 67, 71, 72, 84, 85, 97, 100, 104, 111, 112, 119, 121, 124, 126, 133, 135, 137, 154, 178, 187, 188, 189, 193, 197, 204, 206, 207, 209, 212, 215, 229, 232, 237, 237, 240, 241, 250, 253, 256, 257, 270, 278, 286, 297, 300, 305, 311, 315, 321, 321, 329, 344, 345, 348]}}, "density_of_states": {"bin_width_cm-1": 20, "percent_of_modes": [1, 5, 7, 9, 9, 8, 8, 3, 3, 5, 8, 10, 5, 6, 4, 7, 4, 1]}, "mean_frequency_cm-1": 171, "mean_frequency_by_element_cm-1": {"Ge": 119, "Sb": 105, "S": 216}, "debye_temperature_of_the_mean_frequency_K": 328, "widest_gap_cm-1": 0, "zero_point_energy_meV_per_atom": 31.8, "vibrational_free_energy_meV_per_atom": {"50 K": 31, "100 K": 26, "200 K": 5, "298 K": -27, "600 K": -167, "1000 K": -413}, "vibrational_entropy_J_per_K_mol_atoms": {"50 K": 5.4, "100 K": 13.5, "200 K": 26.6, "298 K": 35.5, "600 K": 52.3, "1000 K": 64.9}, "isochoric_heat_capacity_J_per_K_mol_atoms": {"50 K": 8.1, "100 K": 15.5, "200 K": 21.5, "298 K": 23.3, "600 K": 24.5, "1000 K": 24.8}, "isochoric_specific_heat_at_298_K_J_per_g_K": 0.356, "mean_on_site_force_constant_N_per_m": {"Ge": 80, "Sb": 120, "S": 99}, "rms_displacement_along_one_axis_at_298_K_Å": null, "rms_displacement_along_one_axis_at_0_K_Å": null, "rms_displacement_by_axis_at_298_K_Å": null}, "ground_state": {"method": "r²SCAN+rVV10", "program": "dft", "energy_above_hull_meV_per_atom": 25, "magnetic_order": "none"}, "notes_on_the_results": {"notes": ["No mode is imaginary at the wavevectors that were calculated. Between them the interpolation dips to 14i cm⁻¹ in a few modes, which is probably its own error.", "The mode of 6 cm⁻¹ at q = (0, 1/2, 1/2) is within the calculation's noise of zero, and so might be imaginary.", "The zone's boundary is listed only where a wave doubles the cell. The softest mode there has 96% of its kinetic energy on Sb. Sb moves furthest.", "The spectrum has no gap wider than 6 cm⁻¹.", "The displacements are unsettled and may be far off, and the sums at 50 to 200 K are less sure than the rest, since they rest on the longest waves, which the interpolation makes too soft.", "The remaining notes are on the crystal's structure and ground state.", "Learned potentials relaxed some other structures of this formula and put them higher, and DFT didn't calculate them, so one may still be lower."]}, "run_times": {"this_property": ["r²SCAN+rVV10 single point, 193 runs: from 14 s (24 atoms, 48 k-points) to 61 s (48 atoms, 24 k-points) on 16 vCPUs, summing to 1.8 h.", "r²SCAN DFPT permittivity and Born charges with their ground state (24 atoms, 42 k-points, further k-points of its own for the field's response): 2.0 min on 16 vCPUs (AMD EPYC).", "phonopy, phonon spectrum and thermal properties from given force constants (24 atoms): 6 s on 4 vCPUs (AMD EPYC).", "phonopy, phonon density of states from given force constants (24 atoms): 3 s on 4 vCPUs (AMD EPYC).", "phonopy, phonon dispersion from given force constants (24 atoms): 2 s on 4 vCPUs (AMD EPYC).", "Together these used 30 vCPU-hours."]}}